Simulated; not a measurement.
{"series": "Ta clusters on bare wurtzite ZnO(10-10)", "what_changes": "the number of atoms", "about": "These values are gathered from the members' own records, and the series may have further members that aren't given here. A pair of members is compared in the methods that have both. The methods disagree on it if two put it in opposite orders, each by more than any stated margin, and it's otherwise too close to tell if one is within that margin. Signs are counted likewise. A percentage is null where the mean size is within the margin. Agreement between methods doesn't show that they're right.", "quantities": [{"quantity": "energy per atom over the bulk metal, in eV", "methods_and_checks": ["Slab DFT in our DFT code, on the lowest flat and heaped clusters that a search with learned potentials and DFT found. Each semilocal method relaxed those, and any hybrid's or VASP's values are single points. A positive binding is a gain. One that breaks or much stretches a bond of the slab counts as reacted, and is used only where no other was found, or where most clusters react. A cluster is heaped if an atom sits on top of others, or stands over 1.2 Å above one and clearly further from the slab, so an upright one counts. Any other is called flat, and can be tilted, puckered or even three-dimensional. Either may be a saddle. This method missed our own marks against measurements. In r²SCAN+rVV10, dimers' binding on metals had a median error of 47% (0.09 eV; always guessing the measured median gives 34%), too strong in 6 of 14, with the right sign in 10 of 11 changes over 0.1 eV. Lone atoms' binding, nearly all on metals, had a median error of 26% (0.53 eV; always guessing the measured median gives 15%), too strong in 21 of 26, with the right sign in 48 of 62 changes over 0.1 eV. Whether the flat cluster of six is the lower gave the observed wetting in 50 of 59 pairs, and wrongly said 'wets' in 9 and 'does not wet' in 0, while guessing that metals alone are wetted gets 50. No nitride, silica or passivated face was among these. The search can miss a form's lowest cluster, and the slab, its mesh or a sheet's cell can be too small. A search of twice the effort from another seed, on 25 random pairs whose surface mostly stays intact, ended over 0.1 eV lower for 8 of 129 structures and as much higher for 1 (by at most 1.2 eV, or 11% of that one's binding against free atoms). It found 6 forms that the first hadn't, and missed 3. With a denser mesh (and a metal one layer thicker) or a wider sheet, the binding per atom of 12 clusters of four against free atoms moved by at most 0.09 eV (2%). Heaped less flat moved by at most 0.11 eV (10% of its mean size), but for one case whose new search missed the lowest heap, by 2.0 eV."], "members": [{"member": "2 atoms", "note": "The surface reacts, and a lower structure may well have been missed.", "r²SCAN+rVV10": -0.4, "PBEsol": -0.57, "rev-vdW-DF2": -0.89}, {"member": "3 atoms", "note": "The surface reacts, and a lower structure may well have been missed.", "r²SCAN+rVV10": -0.44, "PBEsol": -0.57, "rev-vdW-DF2": -1.02}], "agreement": {"margin": 0.04, "all methods": {"on_each_member's_sign": {"agree": 2, "disagree": 0}, "on_each_pair's_order": {"agree": 0, "disagree": 0, "too_close_to_tell": 1}}, "PBEsol against r²SCAN+rVV10": {"on_each_member's_sign": {"agree": 2, "disagree": 0}, "on_each_pair's_order": {"agree": 0, "disagree": 0, "too_close_to_tell": 1}, "mean_difference": -0.15, "mean_absolute_difference_as_percent_of_the_mean_size": 35.7, "mean_absolute_difference_in_changes_between_members_as_percent_of_their_mean_size": null}, "rev-vdW-DF2 against r²SCAN+rVV10": {"on_each_member's_sign": {"agree": 2, "disagree": 0}, "on_each_pair's_order": {"agree": 0, "disagree": 0, "too_close_to_tell": 1}, "mean_difference": -0.535, "mean_absolute_difference_as_percent_of_the_mean_size": 127.4, "mean_absolute_difference_in_changes_between_members_as_percent_of_their_mean_size": null}}}]}